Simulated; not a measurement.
{"property": "local vibrational modes of a defect", "host": "β-Si₃N₄", "formula": "Si3N4", "defect": "C on a site of Si paired with Hf on a site of Si", "symbol": "C_Si–Hf_Si", "charge": "+1", "space_group_of_the_host": "P6_3/m", "series": ["Local modes of C on a site of Si paired with another defect, in β-Si₃N₄", "Local modes of C_Si–Hf_Si in β-Si₃N₄, by charge", "Local modes of C_Si–Hf_Si(+1) across hosts"], "method": "Every value is calculated by DFT, and not measured, in the plane-wave PAW program VASP 6.6.1, and is in the meta-GGA r²SCAN unless it's under another method's name. The cell has 84 sites, on the lattice of r²SCAN in our DFT code, with one mean-value k-point, a cutoff of 500 eV and the PAW files C_GW_new, Hf_sv_GW, N_GW_new and Si. Its charge has a uniform background, and its forces no correction for that. Each run began with a rough one in PBEsol, from neutral atoms, whose mismatch in charge can set off a BRMIX warning there. The form and spin that it starts from were the lowest at this charge in HSE06, in a search of many sites, shapes and spins in our DFT code, on an earlier build, in which this charge is stable for some Fermi levels. That leaves out states whose carrier spreads into the host's bands. Such a search misses a lower form in about 4% of cases. r²SCAN relaxed that start, and moved the light atom (C#1) by ±0.02 Å along three axes. The other force constants began as the perfect supercell's in r²SCAN, with guessed springs for new bonds. Those that a local mode needs were then calculated, by further moves along it, until at least 95% of it lay along calculated moves. That analysis is by our own code. To compare methods, the screened hybrid HSE06 and the GGAs PBEsol and RPBE were each set to relax the defect in that cell, and to move it there along the highest of those modes, up to three (only the highest of a degenerate set), allowing for a small change in their shape. All keep that one lattice. Each method's own would change its values. There is no dispersion term, spin–orbit coupling, temperature or zero-point expansion of the lattice.", "lab_check": "For modes of heavier atoms, r²SCAN passed a check against 45 measured lines in semiconductors, with none in an oxide. It found no mode for one. Its harmonic values of the rest were 2.0% off on average and 9% at worst, and its changes between defects in one host were 8% off, with the right sign in 269 of the 270 that were over 3%. HSE06 was about 2% off, and PBEsol and RPBE 3 to 4% too low. Over both H and heavier atoms, 45 isotope shifts were 4.6% off. Most of the measured lines were read in abstracts, reviews and tables, and no mode in a gap of the host's bands was among them.", "known_error": "In 95 defects in oxides, nitrides and other crystals with wide gaps, a cell of about twice this size changed local modes by 0.5% on average and 2.6% at most, but for one that relaxed otherwise. A 2×2×2 k-mesh changed those of about 120 defects by 0.2% on average and 3% at most. Harder PAW files at 950 eV changed 115 defects' modes by 0.5% on average and 7% at most. Moving every atom changed three defects' by at most 0.2%. A mode near a band's edge can count as local in one cell and not in another, and one can be missed if it's weakly localised, above all in a gap, or if it lies mostly on a displaced neighbour. Under 1,000 cm⁻¹ HSE06's values, which come from its forces, are now and then rough. ", "definitions": "A local mode here lies outside the perfect crystal's phonon bands (over 1% above their top, or in a gap and 2.5% clear of them), and has at least 30% of its kinetic energy on the light atoms and their neighbours. The defect's other atoms may have modes of their own, which are given apart, and only where they were calculated and lie over 2% above the bands. The point group is that of the atoms within about 3 Å of the defect, to 0.05 Å. Modes that it makes degenerate are given as one, at their mean, since the cell's shape and its k-points can split them, and can lower the point group too. Wavenumbers are harmonic unless they're called anharmonic, and are for each element's commonest isotope. Whether a mode shows in infrared absorption or Raman scattering isn't calculated. A light atom's force constants and own wavenumbers are with every other atom held, along its three principal axes, and aren't lines of a spectrum. Its quartiles are those of the wavenumbers among which its kinetic energy along that axis is shared once all atoms move. Inside the host's bands these are rough, since they rest mostly on the perfect crystal's force constants, and are no sharp lines. A small v is a vacancy.", "notes": ["PBEsol has no value for a mode that may mix strongly with others in that method, or that it found unstable.", "RPBE has no value for a mode that may mix strongly with others in that method, or that it found unstable."], "structure_in_r²SCAN": {"shape": "One C lies 0.80 Å from a 4-fold site of Si, with 3 N at 1.35 to 1.39 Å. One Hf lies on a 4-fold site of Si, with 5 N at 1.99 to 2.79 Å. Those two atoms are 3.01 Å apart.", "point_group": "C1", "atoms_Å": {"C#1": "0.000 0.000 0.000", "N#2": "0.267 0.682 -1.130", "N#3": "0.402 0.529 1.208", "N#4": "-0.737 -1.176 -0.082", "Hf#5": "0.786 -0.225 -2.895", "N#6": "2.158 -1.507 -0.223"}, "largest_force_left_eV/Å": 0.008}, "electrons_in_r²SCAN": {"net_spin_μB": 1, "moments_in_the_atoms'_spheres_μB": {"N#6": 0.54}, "least_gap_within_one_spin_at_the_k_point_eV": 1.47, "energies_of_other_net_spins_above_it_unrelaxed_eV": {"3 μB": 3.72}}, "top_of_the_host's_phonon_bands_in_r²SCAN": "1121 cm⁻¹, from the force constants of a perfect cell of 168 sites. Those lack the long-range field of the longest longitudinal optical waves, which may lie higher, or in a gap. Without that field a gap among the optical bands can also close, and a mode in it then isn't listed.", "local_modes": [{"r²SCAN_wavenumber_cm⁻¹": 1362, "degeneracy": 1, "lies": "22% above the host's phonon bands", "motion": "It mainly stretches N#2–C#1.", "shares_of_its_kinetic_energy": {"C#1": 0.62, "N#2": 0.28, "N#3": 0.04}, "moves_for_a_longest_of_1": {"C#1": "-0.14 -0.42 0.90", "N#2": "0.11 0.33 -0.50", "N#3": "-0.03 0.05 -0.21", "N#4": "0.03 0.05 -0.12"}, "changes_of_bonds_with_those_moves": {"C#1–N#2": 1.61, "C#1–N#3": -0.76, "C#1–N#4": -0.43}, "direction_of_C#1's_move": "26° from the c axis", "isotopes_in_r²SCAN": [{"change": "¹³C in place of ¹²C at C#1", "wavenumber_cm⁻¹": 1329, "shift_cm⁻¹": -32.7}, {"change": "¹⁵N in place of ¹⁴N at N#2", "wavenumber_cm⁻¹": 1350, "shift_cm⁻¹": -11.9}], "by_method_cm⁻¹": {"r²SCAN": 1362, "HSE06": 1386, "PBEsol": 1370, "RPBE": 1365}, "methods'_range_as_%_of_their_mean": 1.8}, {"r²SCAN_wavenumber_cm⁻¹": 1285, "degeneracy": 1, "lies": "15% above the host's phonon bands", "shares_of_its_kinetic_energy": {"C#1": 0.62, "N#3": 0.15, "N#4": 0.11, "N#2": 0.02}, "moves_for_a_longest_of_1": {"C#1": "0.46 0.77 0.45", "N#2": "-0.04 -0.16 0.01", "N#3": "-0.14 -0.24 -0.35", "N#4": "-0.23 -0.31 -0.08"}, "changes_of_bonds_with_those_moves": {"C#1–N#2": -0.2, "C#1–N#3": -1.26, "C#1–N#4": 1.31}, "direction_of_C#1's_move": "64° from the c axis", "isotopes_in_r²SCAN": [{"change": "¹³C in place of ¹²C at C#1", "wavenumber_cm⁻¹": 1254, "shift_cm⁻¹": -30.7}], "by_method_cm⁻¹": {"r²SCAN": 1285, "HSE06": 1317, "PBEsol": 1297, "RPBE": 1290}, "methods'_range_as_%_of_their_mean": 2.5}, {"r²SCAN_wavenumber_cm⁻¹": 755, "degeneracy": 1, "lies": "in the gap between the host's phonon bands, from 735 to 854 cm⁻¹, but so near them that the longest longitudinal optical waves, which the cell lacks, may reach it", "shares_of_its_kinetic_energy": {"N#2": 0.32, "C#1": 0.14, "N#4": 0.12, "N#3": 0.11}, "moves_for_a_longest_of_1": {"C#1": "0.70 -0.17 -0.03", "N#2": "-0.38 0.86 0.34", "N#3": "-0.20 -0.37 0.40", "N#4": "-0.05 0.21 -0.57", "N#6": "0.18 -0.11 0.02"}, "changes_of_bonds_with_those_moves": {"C#1–N#4": 0.11}, "isotopes_in_r²SCAN": [{"change": "¹³C in place of ¹²C at C#1", "no_value": "It then mixes with other modes, or no longer counts as local."}, {"change": "¹⁵N in place of ¹⁴N at N#2", "no_value": "It then mixes with other modes, or no longer counts as local."}], "by_method_cm⁻¹": {"r²SCAN": 755, "HSE06": 765}, "methods'_range_as_%_of_their_mean": 1.3}], "light_atoms_in_r²SCAN": [{"atom": "C#1", "neighbours_Å": {"N#2": 1.347, "N#3": 1.379, "N#4": 1.39}, "principal_axes": [{"axis": "-0.15 -0.43 0.89", "force_constant_eV/Å²": 58.9, "own_wavenumber_cm⁻¹": 1155, "quartiles_cm⁻¹": [700, 1360, 1360]}, {"axis": "0.45 0.78 0.45", "force_constant_eV/Å²": 52.9, "own_wavenumber_cm⁻¹": 1095, "quartiles_cm⁻¹": [690, 1280, 1280]}, {"axis": "0.88 -0.46 -0.08", "force_constant_eV/Å²": 17.9, "own_wavenumber_cm⁻¹": 636, "quartiles_cm⁻¹": [470, 700, 720]}]}], "bonds_by_method_Å": {"mean from C#1 to N#2, N#3 and N#4": {"r²SCAN": 1.372, "HSE06": 1.368, "PBEsol": 1.371, "RPBE": 1.374}}, "host_crystal": {"primitive_cell_Å": ["0.0000 0.0000 -2.9061", "3.8027 -6.5865 0.0000", "-7.6055 0.0000 0.0000"], "supercell_matrices": {"84 sites": [[2, 1, 0], [2, -1, -1], [-2, 0, -1]]}}, "run_times": ["r²SCAN relaxation, force constants and local modes, in VASP, in the small cell (84 atoms): 9,572 s on 16 vCPUs (Intel Xeon).", "HSE06 relaxation and displacements, in VASP, in the small cell (84 atoms): 3,028 s on 32 vCPUs (AMD EPYC).", "PBEsol relaxation and displacements, in VASP, in the small cell (84 atoms): 732 s on 16 vCPUs (AMD EPYC).", "RPBE relaxation and displacements, in VASP, in the small cell (84 atoms): 842 s on 16 vCPUs (AMD EPYC).", "r²SCAN single point at another spin, in VASP, in the small cell (84 atoms): 164 s on 16 vCPUs (AMD EPYC)."]}